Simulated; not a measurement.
{"material": "amorphous Al₄₆Si₄₅Sr₉ oxynitride with 8% N", "family": "silicate, aluminate and oxynitride glasses", "design": {"Al": 46, "Mg": 0, "Sr": 9, "La": 0, "Y": 0, "Sc": 0, "Ta": 0, "Ti": 0, "nitrogen": 8}, "nominal_atomic_percent": {"Al": 17.59, "Si": 17.21, "Sr": 3.44, "O": 56.82, "N": 4.94}, "method": "One small cell of this glass, which a learned potential quenched from the melt. r²SCAN in the DFT code relaxed the atoms without spin, in a cell whose volume the potential had set, and HSE06 was run on the result. A gap lies between a cell's highest filled and lowest empty levels at Γ, so tail and defect states count. The formation energy is from the elements' crystals and O₂ and N₂ molecules, with no correction. The quench is many orders of magnitude faster than any real melt's, and the glass has no hydrogen or pores, so a deposited film may be denser or lighter. This composition may crystallise, unmix or lose nitrogen when it is really melted.", "check_against_measurements": "None of these values has been checked against measurements.", "atoms_in_the_cell": {"Al": 14, "N": 4, "O": 46, "Si": 14, "Sr": 3}, "shows_crystalline_order": false, "formation_energy_ev_per_atom": -2.872, "r2scan_gap_ev": 4.354, "hse06_gap_ev": 5.313, "relaxation": {"converged": true, "steps": 6, "energy_change_ev": -0.08, "largest_force_left_ev_per_angstrom": 0.054}, "structure_from_the_learned_potential": {"cubic_cell_side_angstrom": 10.259, "positions_angstrom": {"Al": [[6.516, 1.561, 0.092], [4.125, 6.859, 8.057], [1.665, 6.338, 2.423], [7.816, 5.96, 5.845], [6.004, 8.102, 4.382], [4.359, 2.057, 7.654], [8.154, 9.211, 10.163], [9.535, 6.229, 7.77], [0.696, 5.823, 5.006], [7.115, 2.582, 2.681], [5.368, 4.527, 0.643], [3.511, 2.245, 0.158], [0.965, 2.578, 6.543], [9.519, 1.611, 9.238]], "N": [[2.984, 5.091, 2.947], [6.642, 5.051, 9.629], [3.398, 4.112, 0.389], [9.443, 10.034, 9.182]], "O": [[1.014, 3.647, 2.083], [9.169, 4.762, 8.575], [7.806, 7.458, 10.083], [3.159, 2.147, 1.912], [0.202, 5.993, 3.336], [4.958, 2.01, 9.376], [5.404, 2.752, 6.553], [3.887, 5.387, 7.126], [0.029, 2.336, 7.916], [6.626, 10.084, 10.082], [9.572, 5.961, 6.027], [5.622, 7.469, 8.689], [2.779, 2.869, 7.216], [2.206, 8.047, 2.67], [4.992, 4.62, 4.595], [0.419, 1.555, 5.256], [1.462, 9.87, 7.75], [3.464, 8.161, 7.2], [3.879, 0.321, 7.429], [3.079, 9.515, 4.954], [8.768, 3.119, 2.86], [1.764, 4.994, 8.545], [8.955, 4.388, 0.776], [6.122, 3.017, 1.222], [1.743, 7.207, 5.138], [6.298, 2.464, 4.144], [5.532, 9.117, 5.727], [7.295, 1.021, 1.915], [3.055, 9.302, 9.955], [9.587, 9.602, 6.366], [7.33, 6.985, 4.567], [7.311, 4.344, 5.746], [0.056, 7.684, 8.165], [5.536, 5.597, 2.049], [4.613, 7.174, 3.842], [1.371, 6.05, 0.723], [1.414, 4.399, 5.973], [3.585, 6.531, 9.694], [8.818, 9.157, 1.638], [7.735, 6.614, 7.53], [7.875, 2.504, 9.47], [10.018, 1.922, 0.684], [0.692, 9.514, 4.026], [6.55, 8.98, 2.937], [2.396, 1.384, 9.417], [8.599, 0.162, 4.046]], "Si": [[2.45, 5.444, 9.978], [2.559, 4.522, 7.187], [2.642, 3.716, 2.012], [10.203, 9.268, 7.869], [9.947, 0.138, 4.992], [9.787, 3.229, 1.629], [6.935, 6.617, 8.969], [4.54, 5.616, 3.408], [2.703, 10.2, 8.695], [1.988, 8.514, 4.248], [6.009, 3.531, 5.298], [8.12, 4.169, 9.611], [4.043, 9.298, 6.259], [7.833, 9.949, 2.689]], "Sr": [[8.305, 6.459, 2.267], [4.886, 8.3, 0.818], [1.055, 10.015, 1.263]]}}, "structure_relaxed_by_dft": {"cubic_cell_side_angstrom": 10.259, "positions_angstrom": {"Al": [[6.518, 1.594, 0.083], [4.1, 6.858, 8.051], [1.665, 6.31, 2.438], [7.818, 5.975, 5.854], [6.012, 8.108, 4.381], [4.373, 2.042, 7.637], [8.124, 9.246, 10.151], [9.548, 6.239, 7.784], [0.694, 5.822, 5.015], [7.142, 2.563, 2.696], [5.381, 4.534, 0.647], [3.483, 2.28, 0.126], [0.947, 2.553, 6.525], [9.529, 1.616, 9.229]], "N": [[2.989, 5.081, 2.969], [6.655, 5.067, 9.641], [3.389, 4.135, 0.401], [9.43, 10.041, 9.173]], "O": [[1.029, 3.642, 2.073], [9.179, 4.782, 8.595], [7.753, 7.502, 10.088], [3.155, 2.138, 1.882], [0.193, 5.99, 3.348], [4.945, 2.033, 9.372], [5.424, 2.747, 6.556], [3.873, 5.376, 7.129], [0.029, 2.34, 7.906], [6.591, 10.11, 10.072], [9.578, 5.969, 6.044], [5.607, 7.462, 8.657], [2.781, 2.857, 7.205], [2.198, 8.026, 2.683], [5.039, 4.634, 4.592], [0.425, 1.522, 5.242], [1.45, 9.88, 7.732], [3.443, 8.142, 7.169], [3.879, 0.307, 7.432], [3.077, 9.498, 4.948], [8.796, 3.09, 2.88], [1.754, 4.984, 8.545], [8.961, 4.379, 0.787], [6.13, 3.017, 1.232], [1.747, 7.191, 5.166], [6.321, 2.457, 4.155], [5.54, 9.117, 5.731], [7.323, 1.019, 1.902], [3.037, 9.3, 9.942], [9.578, 9.579, 6.369], [7.335, 6.989, 4.565], [7.322, 4.356, 5.782], [0.065, 7.694, 8.185], [5.534, 5.601, 2.046], [4.619, 7.178, 3.849], [1.359, 6.055, 0.732], [1.409, 4.384, 5.977], [3.558, 6.554, 9.686], [8.815, 9.17, 1.618], [7.751, 6.648, 7.548], [7.89, 2.514, 9.47], [10.029, 1.911, 0.684], [0.677, 9.465, 4.04], [6.562, 8.972, 2.924], [2.382, 1.383, 9.411], [8.605, 0.149, 4.042]], "Si": [[2.435, 5.452, 9.972], [2.556, 4.499, 7.188], [2.652, 3.71, 2.018], [10.198, 9.272, 7.869], [9.944, 0.108, 4.995], [9.794, 3.218, 1.631], [6.925, 6.633, 8.967], [4.554, 5.623, 3.418], [2.689, 10.209, 8.688], [1.986, 8.489, 4.263], [6.034, 3.535, 5.301], [8.129, 4.18, 9.62], [4.043, 9.279, 6.247], [7.838, 9.952, 2.685]], "Sr": [[8.303, 6.489, 2.257], [4.894, 8.328, 0.785], [1.049, 9.999, 1.277]]}}, "run_times": ["a learned potential's quench at 7 K/ps in LAMMPS, 4 melts to a run, 4 runs (398 to 400 atoms): 2,632 to 2,789 s each on 4 vCPUs (Intel Xeon).", "a learned potential's quench of 6 small cells in LAMMPS (81 atoms): 232 s on 4 vCPUs (AMD EPYC).", "r²SCAN relaxation, 6 runs (78 to 81 atoms): 20 to 36 s each on 16 vCPUs (AMD EPYC, Intel Xeon).", "r²SCAN single point, 6 runs (78 to 81 atoms): 5 to 8 s each on 16 vCPUs (AMD EPYC, Intel Xeon).", "HSE06 single point, 6 runs (78 to 81 atoms): 13 to 31 s each on 16 vCPUs (AMD EPYC, Intel Xeon)."]}